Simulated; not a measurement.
{"formula": "Hf6AuGa", "space_group": "Pm-3", "property": "orbital make-up of the electronic states", "method": {"name": "r²SCAN, with Löwdin's projections of the states", "program": "our DFT code", "known_error": "In our tests on 61 crystals, our DFT code and VASP agreed within 0.05 eV on a centre and 1 point on a share nine times in ten, but another choice of orbitals often changes a share by 10 to 60% of itself, and typically moves a centre by 0.1 eV, or by 0.3 for an early metal's d and 0.7 for a metal's p."}, "notes": ["Our DFT code projects the states on free atoms' orbitals, made orthogonal by Löwdin's method, and our own script averages over energy, so counts and shares are approximate.", "A shell's centre is the mean energy of the middle 80% of its filled states, over all its element's atoms, and its marks are the means around their 10% and 90% points. Its count includes its share of the bonds, so a formally empty shell has one too.", "Energies are from the Fermi level, and states are counted down to −12 eV, or −17 for Hf 5d, Ga 4s and Ga 4p. A shell may have gaps between its marks, so its centre is a mean and needn't be a level. Weight in a distant band can pull a mark far out, and the centre too.", "Densities of states are of both spins, and are converged to about 5%, except beside narrow peaks and in dips. Those at the Fermi level are averaged over about 0.1 eV, so beside a steep edge they take in its tail.", "The rest of the states lies in shells that aren't named, such as most elements' outer s, or in no orbital, as between the atoms. Most metals' empty p shells aren't projected on, so their neighbours' counts and shares take in part of that weight.", "These states are calculated without spin–orbit coupling, which would split Au 5d and Hf 5d."], "caution": "The crystal's structure or ground state is in some doubt; see the notes after the results.", "values": {"filled_shells": {"Hf 5d": {"electrons_per_atom": 3.1, "centre_eV": -1.52, "lower_mark_eV": -4.7, "upper_mark_eV": -0.3}, "Au 5d": {"electrons_per_atom": 9.4, "centre_eV": -5.32, "lower_mark_eV": -5.5, "upper_mark_eV": -4.2}, "Ga 4s": {"electrons_per_atom": 1.1, "centre_eV": -6.88, "lower_mark_eV": -7.9, "upper_mark_eV": -3.7}, "Ga 4p": {"electrons_per_atom": 2.5, "centre_eV": -2.56, "lower_mark_eV": -4.7, "upper_mark_eV": -0.8}}, "states_at_the_fermi_level_per_eV_per_atom": 0.85, "mean_states_per_eV_per_atom_in_ranges_from_the_fermi_level": {"−1.5 to 0 eV": 1.1, "−0.3 to 0 eV": 1.04, "0 to 0.3 eV": 0.52, "0 to 1.5 eV": 0.86}, "shares_at_the_fermi_level_percent": {"Hf 5d": 86, "Ga 4p": 3, "Au 5d": 1, "the rest": 9}, "states_at_the_fermi_level_per_eV_per_atom_of_its_element": {"Hf 5d": 0.98, "Au 5d": 0.076, "Ga 4s": 0.019, "Ga 4p": 0.21}}, "structure": {"cell": {"a": 5.434}, "sites": [["Hf", "6f", 0.2487, 0, 0.5], ["Au", "1a", 0, 0, 0], ["Ga", "1b", 0.5, 0.5, 0.5]], "relaxed_in": "r²SCAN", "starting_structure": "a guess, made by putting other elements into a known structure and scaling its cell"}, "ground_state": {"method": "r²SCAN", "program": "our DFT code", "energy_above_hull_meV_per_atom": 82, "magnetic_order": "ferromagnetic", "kind_of_order_is_decided_in_this_method": false}, "notes_on_the_results": {"notes": ["Within 1.5 eV of the Fermi level the density of states, per eV and atom and averaged over about 0.1 eV, is highest (1.48) at +1.10 eV. It stays above half of that from +0.68 to +1.48 eV. Within 1.5 eV of the Fermi level it is lowest (0.36) at +0.30 eV.", "The remaining notes are on the crystal's structure and ground state.", "The magnetic order is undecided, since the lowest states are too close to rank with confidence. DFT often gives a metal weak moments that the real one lacks, so this one's may not be real."]}, "run_times": {"this_property": ["Our DFT code, r²SCAN single point with density of states (8 atoms, 7×7×7 k-mesh, 12×12×12 k-mesh for the density of states, spin-polarised): 25 s on 16 vCPUs (AMD EPYC)."]}}